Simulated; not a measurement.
{"material": "Pnma SrCaGe(001) on P6₃mc CdS(0001)A", "family": "junctions of semiconductors and insulators", "design": {"substrate": "CdS", "film": "SrCaGe", "fit": 1}, "method": "One abrupt interface between two stoichiometric slabs in vacuum, at 0 K, with the film strained to the substrate. Indices are on the axes of each space group's standard setting. Each crystal was relaxed beforehand in r²SCAN+rVV10 in VASP. The learned potential PET-MAD ranked its faces and endings, and with D3 chose the arrangement, and but for magnetic metals and some other magnets set the film's thinning and inner displacements and each slab's far face, which DFT holds as they are. r²SCAN+rVV10 in our DFT code (PAW, 480 eV, dipole correction) relaxed up to 6 Å on each side of the interface, and the same atoms of each slab alone, for up to three pairs of endings. The values are those of the pair with the highest work of separation less the cost of its two cuts, which is the potential's less what the bare slabs gain in DFT. Band edges are those of the unstrained bulk crystals in HSE06, plus any spin–orbit shift, lined up by the atoms' potentials in each slab's middle, and followed to the interface along any field there. The spin–orbit shifts of CdS and SrCaGe are from r²SCAN in VASP.", "check_against_measurements": {"summary": "The valence offsets were compared with published measurements on 103 pairs, whatever face was measured, and the conduction offsets on 40, many of them derived from measured gaps. They were 0.91 and 0.93 eV off (root mean square). Half of the valence offsets were within 0.38 eV, but 19 missed by over 1 eV, and the worst by 3.9 eV. Sorted afterwards, those with a face that is said to be made neutral by a partly filled plane, or with a warning of a field, did no better than predicting no change, and those with a gap of over 6 eV were about 1.2 eV off. The work and the dipole are unchecked. About a fifth of the library was added after this comparison: most of its magnets, ordered alloys and semimetals, every crystal of over 24 atoms, and those with Pr, Nd or a noble gas.", "properties": {"valence offset": {"bar": "missed, with a mean error in a change of 0.92 eV, against a bar of 0.35 and 1.76 for predicting no change", "least_change_taken_as_resolved": "0.95 eV"}, "conduction offset": {"bar": "missed, with a mean error in a change of 0.70 eV, against a bar of 0.35 and 1.42 for predicting no change", "least_change_taken_as_resolved": "0.95 eV"}}}, "warnings": ["Nothing tests how far the two crystals would react in time, or whether this interface could be grown. Other faces, endings or oxygen contents can give very different values."], "caution": "Some of these results are doubtful; see the notes after them.", "substrate": {"formula": "CdS", "space_group": "P6_3mc", "lattice_lengths_A": [4.149, 4.149, 6.761], "face": "(0001)A", "cells_in_the_ending": 4, "outer_planes_before_relaxing": "S, Cd₄ at 2.5 Å", "on_the_relaxed_bare_face": "each element's outermost atom lies at a depth of 0.0 Å for S and 1.5 Å for Cd", "hse06_gap_eV": 2.19, "r2scan_rvv10_gap_without_spin_orbit_coupling_eV": 1.59, "spin_orbit_coupling_included": true, "bare_ionisation_energy_eV": 6.64, "bare_electron_affinity_eV": 4.45}, "film": {"formula": "SrCaGe", "space_group": "Pnma", "lattice_lengths_A": [8.089, 4.923, 9.116], "face": "(001)", "cells_in_the_ending": 1, "outer_planes_before_relaxing": "Sr, CaGe at 0.8 Å, CaGe at 2.5 Å", "on_the_relaxed_bare_face": "each element's outermost atom lies at a depth of 0.0 Å for Sr, 0.8 Å for Ge and 0.8 Å for Ca", "note": "The lattice lengths are the unstrained crystal's, and the bare levels the strained film's.", "hse06_gap_eV": 0.84, "r2scan_rvv10_gap_without_spin_orbit_coupling_eV": 0.73, "spin_orbit_coupling_included": true, "bare_ionisation_energy_eV": 2.67, "bare_electron_affinity_eV": 1.83}, "fit": "3 cells of SrCaGe(001) on 8 of CdS(0001)A, with [100] along [11-20], in 119.3 Å² and 202 atoms; the film is strained by +2.6% and −2.7% in the plane and +0.5% along its normal", "values": {"valence_offset_eV": 1.98, "conduction_offset_eV": 0.64, "work_of_separation_J_per_m2": 1.42, "shortest_distance_across_A": 2.46, "interface_dipole_eV": -1.98, "alignment": "staggered (type II), with the lower conduction edge in CdS and the higher valence edge in SrCaGe"}, "standard_errors": {"work_of_separation_J_per_m2": 0.04, "valence_offset_eV": 0.25, "conduction_offset_eV": 0.25, "interface_dipole_eV": 0.47, "shortest_distance_across_A": 0.08}, "definitions": {"valence_offset_eV": "The film's valence edge less the substrate's.", "conduction_offset_eV": "The film's conduction edge less the substrate's.", "work_of_separation_J_per_m2": "The energy to part the interface into two relaxed slabs, with the film still strained.", "shortest_distance_across_A": "The shortest distance between an atom of the substrate and one of the film.", "interface_dipole_eV": "How far joining raises the film's levels against the substrate's, from where a common vacuum level puts them.", "standard_errors": "Rough allowances for tied endings, a field in a slab, charge in r²SCAN's bands or a semimetal's gap on the k-mesh. They aren't statistical, and leave out the method's own error."}, "search": ["the learned potential PET-MAD, with D3's dispersion, relaxed 32 placings of 2 pairs of endings, and has a work of separation of 1.31 J/m² for this one", "CdS(0001)A is made neutral by a partly filled outer plane, and ends, before relaxing and in 4 cells of its face, in S, Cd₄ at 2.5 Å", "SrCaGe ends, before relaxing and in one cell of its face, in Sr, CaGe at 0.8 Å, CaGe at 2.5 Å"], "other_endings": ["in the same DFT with CdS ending in Cd₃, S₄ at 0.8 Å, which ranks 0.03 J/m² behind: valence offset +2.28 eV, conduction offset +0.93 eV, dipole −1.13 eV and work of separation 1.34 J/m², with a bare ionisation energy of 6.08 eV for CdS and Ge–Cd nearest across (its joined cell's furthest atom, of Ca, moved 1.65 Å; less sure, for a field in a slab, charge in r²SCAN's own bands, a rearranged joined cell and the start of a reaction or of mixing)", "another pair of endings ties with the first, in this ranking or in the potential's alone, so its values could have come first"], "bonding": "shortest distance across 2.46 Å (Ge–S, the film's atom first); contacts within 1.17 times their covalent radii and 0.7 Å of both atoms' shortest: Ge–S 0.8 per nm² at 2.46 Å, Ge–Cd 4.2 per nm² at 2.61–2.87 Å, Ca–S 2.5 per nm² at 2.73–2.82 Å, Sr–S 7.5 per nm² at 2.84–3.26 Å, Ca–Cd 3.4 per nm² at 2.88–3.40 Å, Sr–Cd 3.4 per nm² at 3.23–3.41 Å", "structure": {"cell_A": [[8.298, 0.0, 0.0], [0.0, 14.373, 0.0], [0.0, 0.0, 60.48]], "symbols": "S S S Cd Cd Cd Cd S S S S Cd Cd Cd Cd S S S S Cd Cd Cd Cd S S S S Cd Cd Cd Cd S S S S Cd Cd Cd Cd S S S S Cd Cd Cd Cd S S S S Cd Cd Cd Cd S S S S Cd Cd Cd Cd S S S S Cd Cd Cd Cd S S S S Cd Cd Cd Cd S S S S Cd Cd Cd Cd S S S S Cd Cd Cd Cd S S S S Cd Cd Cd Cd S S S S Cd Cd Cd Cd S Sr Ge Ca Ca Ge Sr Sr Ge Ca Ca Ge Sr Sr Ge Ca Ca Ge Sr Sr Ge Ca Ca Ge Sr Sr Ge Ca Ca Ge Sr Sr Ge Ca Ca Ge Sr Sr Ge Ca Ca Ge Sr Sr Ge Ca Ca Ge Sr Sr Ge Ca Ca Ge Sr Sr Ge Ca Ca Ge Sr Sr Ge Ca Ca Ge Sr Sr Ge Ca Ca Ge Sr Sr Ge Ca Ca Ge Sr Sr Ge Ca Ca Ge Sr Sr Ge Ca Ca Ge Sr", "substrate_atoms": 112, "positions_from_the_learned_potential_A": [[4.18, 4.82, 7.74], [2.06, 1.14, 7.74], [8.24, 4.82, 7.74], [2.06, 5.55, 8.72], [3.75, 2.62, 8.72], [6.21, 5.99, 8.7], [0.37, 2.62, 8.72], [2.07, 6.0, 11.21], [4.15, 2.4, 11.21], [6.22, 5.99, 11.26], [8.28, 2.4, 11.21], [6.21, 1.2, 12.04], [4.15, 4.8, 12.04], [2.07, 1.19, 12.05], [8.28, 4.8, 12.04], [6.22, 1.2, 14.59], [4.15, 4.79, 14.59], [2.07, 1.2, 14.59], [-0.0, 4.79, 14.59], [2.07, 5.99, 15.43], [4.15, 2.4, 15.43], [6.22, 5.99, 15.43], [-0.0, 2.4, 15.43], [2.07, 5.99, 17.97], [4.15, 2.4, 17.97], [6.22, 5.99, 17.97], [-0.0, 2.4, 17.97], [6.22, 1.2, 18.81], [4.15, 4.79, 18.81], [2.07, 1.2, 18.81], [-0.0, 4.79, 18.81], [6.22, 1.2, 21.35], [4.15, 4.79, 21.35], [2.07, 1.2, 21.35], [-0.0, 4.79, 21.35], [2.07, 5.99, 22.19], [4.15, 2.4, 22.19], [6.22, 5.99, 22.19], [-0.0, 2.4, 22.19], [2.07, 5.99, 24.73], [4.15, 2.4, 24.73], [6.22, 5.99, 24.73], [-0.0, 2.4, 24.73], [6.21, 1.27, 25.64], [4.15, 4.81, 25.58], [2.09, 1.2, 25.6], [8.3, 4.83, 25.62], [6.19, 1.15, 28.37], [3.9, 4.78, 28.08], [2.04, 0.95, 28.19], [8.29, 4.93, 28.17], [3.33, 6.62, 29.83], [3.56, 2.66, 29.39], [6.04, 5.7, 29.36], [0.05, 2.52, 28.49], [0.44, 2.46, 31.31], [0.03, 12.01, 7.74], [6.21, 8.33, 7.74], [4.09, 12.01, 7.74], [6.21, 12.73, 8.72], [7.89, 9.81, 8.72], [2.06, 13.18, 8.7], [4.52, 9.81, 8.72], [6.22, 13.19, 11.21], [8.29, 9.58, 11.21], [2.07, 13.18, 11.26], [4.13, 9.58, 11.21], [2.06, 8.39, 12.04], [0.0, 11.99, 12.04], [6.21, 8.38, 12.05], [4.13, 11.99, 12.04], [2.07, 8.38, 14.59], [8.3, 11.98, 14.59], [6.22, 8.38, 14.59], [4.15, 11.98, 14.59], [6.22, 13.18, 15.43], [-0.0, 9.58, 15.43], [2.07, 13.18, 15.43], [4.15, 9.58, 15.43], [6.22, 13.18, 17.97], [-0.0, 9.58, 17.97], [2.07, 13.18, 17.97], [4.15, 9.58, 17.97], [2.07, 8.38, 18.81], [8.3, 11.98, 18.81], [6.22, 8.38, 18.81], [4.15, 11.98, 18.81], [2.07, 8.38, 21.35], [8.3, 11.98, 21.35], [6.22, 8.38, 21.35], [4.15, 11.98, 21.35], [6.22, 13.18, 22.19], [-0.0, 9.58, 22.19], [2.07, 13.18, 22.19], [4.15, 9.58, 22.19], [6.22, 13.18, 24.73], [-0.0, 9.58, 24.73], [2.07, 13.18, 24.73], [4.15, 9.58, 24.73], [2.16, 8.31, 25.62], [0.05, 12.01, 25.42], [6.17, 8.34, 25.29], [4.11, 11.96, 25.33], [2.15, 8.6, 28.16], [0.22, 11.99, 28.06], [6.17, 8.01, 27.78], [4.07, 12.02, 27.87], [6.29, 13.03, 27.86], [8.07, 9.52, 27.57], [3.1, 13.37, 29.75], [4.52, 9.68, 28.7], [6.32, 10.28, 30.45], [8.29, 2.83, 52.74], [6.49, 5.23, 51.92], [3.49, 5.23, 51.91], [5.64, 2.84, 50.43], [2.51, 2.83, 50.26], [0.21, 5.23, 49.51], [4.34, 5.23, 48.2], [6.71, 2.82, 47.56], [1.56, 2.84, 47.21], [7.42, 5.22, 45.89], [2.27, 5.23, 45.54], [4.67, 2.82, 44.93], [0.52, 2.82, 43.6], [6.42, 5.23, 42.98], [3.27, 5.22, 42.64], [5.71, 2.84, 41.31], [2.56, 2.83, 40.96], [0.16, 5.24, 40.35], [4.31, 5.24, 39.02], [6.71, 2.82, 38.4], [1.56, 2.84, 38.06], [7.42, 5.22, 36.73], [2.27, 5.23, 36.38], [4.68, 2.81, 35.67], [0.49, 2.8, 34.31], [6.47, 5.22, 33.77], [3.46, 5.37, 33.45], [5.94, 2.74, 31.95], [2.75, 3.03, 31.89], [0.43, 5.33, 31.08], [8.29, 12.42, 52.74], [6.49, 0.44, 51.92], [3.49, 0.44, 51.91], [5.64, 12.42, 50.43], [2.51, 12.42, 50.26], [0.21, 0.44, 49.51], [4.34, 0.44, 48.2], [6.71, 12.41, 47.56], [1.56, 12.42, 47.21], [7.42, 0.43, 45.89], [2.27, 0.44, 45.54], [4.67, 12.4, 44.93], [0.52, 12.4, 43.6], [6.42, 0.44, 42.98], [3.27, 0.43, 42.64], [5.71, 12.42, 41.31], [2.56, 12.41, 40.96], [0.16, 0.45, 40.35], [4.31, 0.44, 39.02], [6.71, 12.41, 38.4], [1.56, 12.42, 38.06], [7.42, 0.43, 36.73], [2.27, 0.44, 36.38], [4.65, 12.42, 35.8], [0.34, 12.42, 34.41], [6.34, 0.31, 33.76], [3.32, 0.43, 33.37], [5.5, 12.1, 32.2], [2.33, 12.43, 32.01], [0.0, 14.14, 30.54], [8.29, 7.62, 52.74], [6.49, 10.02, 51.92], [3.49, 10.02, 51.91], [5.64, 7.63, 50.43], [2.51, 7.63, 50.26], [0.21, 10.02, 49.51], [4.34, 10.02, 48.2], [6.71, 7.61, 47.56], [1.56, 7.63, 47.21], [7.42, 10.01, 45.89], [2.27, 10.02, 45.54], [4.67, 7.61, 44.93], [0.52, 7.61, 43.6], [6.42, 10.03, 42.98], [3.27, 10.01, 42.64], [5.71, 7.63, 41.31], [2.56, 7.62, 40.96], [0.16, 10.03, 40.35], [4.31, 10.03, 39.02], [6.71, 7.61, 38.4], [1.56, 7.63, 38.06], [7.42, 10.01, 36.73], [2.27, 10.02, 36.38], [4.69, 7.64, 35.76], [0.39, 7.63, 34.43], [6.18, 10.0, 34.18], [3.19, 10.02, 33.58], [5.71, 8.01, 31.93], [2.43, 7.69, 32.03], [0.93, 10.05, 30.52]], "relaxed_positions_A": [[4.18, 4.82, 7.74], [2.06, 1.14, 7.74], [8.24, 4.82, 7.74], [2.06, 5.55, 8.72], [3.75, 2.62, 8.72], [6.21, 5.99, 8.7], [0.37, 2.62, 8.72], [2.07, 6.0, 11.21], [4.15, 2.4, 11.21], [6.22, 5.99, 11.26], [8.28, 2.4, 11.21], [6.21, 1.2, 12.04], [4.15, 4.8, 12.04], [2.07, 1.19, 12.05], [8.28, 4.8, 12.04], [6.22, 1.2, 14.59], [4.15, 4.79, 14.59], [2.07, 1.2, 14.59], [0.0, 4.79, 14.59], [2.07, 5.99, 15.43], [4.15, 2.4, 15.43], [6.22, 5.99, 15.43], [0.0, 2.4, 15.43], [2.07, 5.99, 17.97], [4.15, 2.4, 17.97], [6.22, 5.99, 17.97], [0.0, 2.4, 17.97], [6.22, 1.2, 18.81], [4.15, 4.79, 18.81], [2.07, 1.2, 18.81], [0.0, 4.79, 18.81], [6.22, 1.2, 21.35], [4.15, 4.79, 21.35], [2.07, 1.2, 21.35], [0.0, 4.79, 21.35], [2.07, 5.99, 22.19], [4.15, 2.4, 22.19], [6.22, 5.99, 22.19], [0.0, 2.4, 22.19], [2.07, 5.99, 24.73], [4.15, 2.4, 24.73], [6.22, 5.99, 24.73], [0.0, 2.4, 24.73], [6.2, 1.24, 25.65], [4.15, 4.81, 25.65], [2.1, 1.19, 25.63], [8.32, 4.82, 25.36], [6.16, 1.16, 28.36], [3.61, 4.54, 28.07], [2.02, 0.85, 28.22], [7.9, 4.73, 27.79], [4.35, 5.53, 31.08], [3.89, 2.32, 29.35], [5.91, 5.66, 28.96], [0.13, 2.47, 28.48], [0.73, 3.3, 31.13], [0.03, 12.01, 7.74], [6.21, 8.33, 7.74], [4.09, 12.01, 7.74], [6.21, 12.73, 8.72], [7.89, 9.81, 8.72], [2.06, 13.18, 8.7], [4.52, 9.81, 8.72], [6.22, 13.19, 11.21], [8.29, 9.58, 11.21], [2.07, 13.18, 11.26], [4.13, 9.58, 11.21], [2.06, 8.39, 12.04], [0.0, 11.99, 12.04], [6.21, 8.38, 12.05], [4.13, 11.99, 12.04], [2.07, 8.38, 14.59], [8.3, 11.98, 14.59], [6.22, 8.38, 14.59], [4.15, 11.98, 14.59], [6.22, 13.18, 15.43], [0.0, 9.58, 15.43], [2.07, 13.18, 15.43], [4.15, 9.58, 15.43], [6.22, 13.18, 17.97], [0.0, 9.58, 17.97], [2.07, 13.18, 17.97], [4.15, 9.58, 17.97], [2.07, 8.38, 18.81], [8.3, 11.98, 18.81], [6.22, 8.38, 18.81], [4.15, 11.98, 18.81], [2.07, 8.38, 21.35], [8.3, 11.98, 21.35], [6.22, 8.38, 21.35], [4.15, 11.98, 21.35], [6.22, 13.18, 22.19], [0.0, 9.58, 22.19], [2.07, 13.18, 22.19], [4.15, 9.58, 22.19], [6.22, 13.18, 24.73], [0.0, 9.58, 24.73], [2.07, 13.18, 24.73], [4.15, 9.58, 24.73], [2.11, 8.37, 25.73], [0.04, 11.98, 25.57], [6.21, 8.38, 25.37], [4.11, 11.96, 25.54], [1.53, 8.48, 28.21], [0.15, 11.93, 28.13], [5.48, 7.92, 27.76], [4.26, 11.57, 28.04], [6.24, 13.02, 28.22], [7.43, 9.45, 28.16], [2.86, 13.0, 29.5], [4.05, 8.9, 29.67], [6.49, 9.98, 30.51], [8.49, 2.99, 52.85], [6.7, 5.39, 52.03], [3.69, 5.39, 52.02], [5.85, 3.0, 50.54], [2.72, 2.99, 50.37], [0.42, 5.39, 49.62], [4.55, 5.39, 48.31], [6.92, 2.98, 47.67], [1.77, 3.0, 47.32], [7.63, 5.38, 46.0], [2.48, 5.39, 45.65], [4.88, 2.98, 45.04], [0.73, 2.98, 43.71], [6.63, 5.39, 43.09], [3.47, 5.38, 42.75], [5.92, 3.0, 41.42], [2.77, 2.99, 41.07], [0.37, 5.4, 40.46], [4.51, 5.39, 39.13], [6.92, 2.98, 38.51], [1.77, 3.0, 38.16], [7.63, 5.38, 36.84], [2.48, 5.39, 36.49], [4.93, 2.99, 35.85], [0.71, 2.97, 34.35], [6.46, 5.42, 34.08], [3.47, 5.49, 33.83], [6.34, 3.32, 32.0], [3.07, 3.07, 31.85], [1.46, 5.88, 29.6], [8.49, 12.57, 52.85], [6.7, 0.6, 52.03], [3.69, 0.6, 52.02], [5.85, 12.58, 50.54], [2.72, 12.58, 50.37], [0.42, 0.6, 49.62], [4.55, 0.6, 48.31], [6.92, 12.57, 47.67], [1.77, 12.58, 47.32], [7.63, 0.58, 46.0], [2.48, 0.6, 45.65], [4.88, 12.56, 45.04], [0.73, 12.56, 43.71], [6.63, 0.6, 43.09], [3.47, 0.59, 42.75], [5.92, 12.58, 41.42], [2.77, 12.57, 41.07], [0.37, 0.61, 40.46], [4.51, 0.6, 39.13], [6.92, 12.57, 38.51], [1.77, 12.58, 38.16], [7.63, 0.58, 36.84], [2.48, 0.6, 36.49], [4.88, 12.52, 35.89], [0.6, 12.55, 34.49], [6.69, 0.56, 33.65], [3.68, 0.56, 33.45], [5.8, 12.13, 32.07], [2.6, 12.58, 32.06], [0.48, 14.74, 31.06], [8.49, 7.78, 52.85], [6.7, 10.18, 52.03], [3.69, 10.18, 52.02], [5.85, 7.79, 50.54], [2.72, 7.79, 50.37], [0.42, 10.18, 49.62], [4.55, 10.18, 48.31], [6.92, 7.77, 47.67], [1.77, 7.79, 47.32], [7.63, 10.17, 46.0], [2.48, 10.18, 45.65], [4.88, 7.77, 45.04], [0.73, 7.77, 43.71], [6.63, 10.18, 43.09], [3.47, 10.17, 42.75], [5.92, 7.79, 41.42], [2.77, 7.78, 41.07], [0.37, 10.19, 40.46], [4.51, 10.19, 39.13], [6.92, 7.77, 38.51], [1.77, 7.79, 38.16], [7.63, 10.17, 36.84], [2.48, 10.18, 36.49], [4.93, 7.83, 35.95], [0.62, 7.79, 34.48], [6.46, 10.17, 34.21], [3.46, 10.12, 33.63], [6.05, 7.9, 32.23], [2.87, 7.76, 31.91], [1.05, 10.19, 30.65]], "largest_force_eV_per_A": 0.036}, "notes_on_the_results": {"warnings": ["Alone, the slab of CdS carries a field, by which its bare levels were moved 0.16 eV.", "CdS's bare levels, and so the dipole, are those of its partly filled plane, and may be far from a real surface's. So may the line-up, where the crystals hardly bond.", "In r²SCAN's narrower gaps the two crystals' bands overlap, so charge that passes between them may make the offsets too small.", "The joined cell has rearranged, moving an atom of Cd in CdS by 3.2 Å and an atom of Sr in SrCaGe by 2.1 Å, and another search could end elsewhere.", "The crystals have begun to react or mix, and the values include that. These atoms have lost at least half of their shortest bonds to their own crystal, and are bonded to the other: 1 Cd of CdS (from S to Ge).", "Alone, the slab of CdS has rearranged, moving an atom of S by 2.5 Å. Its bare levels are that slab's, and the work is measured against it."]}, "run_times": ["structure search with the learned potential PET-MAD and D3 (202 atoms): 339 s on 16 vCPUs (AMD EPYC).", "r²SCAN+rVV10 potentials and edges of a bulk crystal in our DFT code, 2 runs (4 to 12 atoms): 5 to 16 s each on 16 vCPUs (AMD EPYC, Intel Xeon).", "HSE06 band edges of a bulk crystal in our DFT code, 2 runs (4 to 12 atoms): 9 to 23 s each on 16 vCPUs (AMD EPYC, Intel Xeon).", "r²SCAN+rVV10 relaxation of a slab in our DFT code, 6 runs (90 to 202 atoms): 107 to 3,750 s each on 16 vCPUs (Intel Xeon).", "r²SCAN+rVV10 single point of a slab in our DFT code, 2 runs (202 atoms): 451 to 851 s each on 60 vCPUs (Intel Xeon).", "r²SCAN+rVV10 single point of a slab in our DFT code, 3 runs (90 to 112 atoms): 100 to 326 s each on 16 vCPUs (Intel Xeon).", "HSE06 band edges of CdS, at listed points and over the zone, in our DFT code (4 atoms): 12 s on 16 vCPUs (AMD EPYC).", "HSE06 band edges of SrCaGe, at listed points and over the zone, in our DFT code (12 atoms): 17 s on 16 vCPUs (AMD EPYC)."]}